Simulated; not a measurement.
{"series": "Paramagnetic pairs with Si on a site of Hf in Hf₀.₅Zr₀.₅O₂ in hafnia's polar orthorhombic form, with Hf and Zr in alternate (001) planes, at the charge -1", "what_changes": "its partner (a small v is a vacancy)", "about": "These values are gathered from the members' own records, and the series may have further members that aren't given here. A pair of members is compared in the methods that have both. The methods disagree on it if two put it in opposite orders, each by more than any stated margin, and it's otherwise too close to tell if one is within that margin. Signs are counted likewise. A percentage is null where the mean size is within the margin. Agreement between methods doesn't show that they're right.", "quantities": [{"quantity": "the principal hyperfine coupling of ¹⁷⁷Hf, for the shell and along the axis where it's largest in HSE06, in MHz", "methods_and_checks": ["These are calculated by DFT in VASP, in HSE06, a dielectric-dependent PBE0, r²SCAN and PBEsol, all at HSE06's static structure, with no spin–orbit coupling. Even in the hybrids, a small isotropic part can be off by tens of per cent or more for that reason, as each record's tests on radicals show. Each cell has one k-point. For the same spin density a coupling goes as 1/S. Against measured couplings, HSE06's median error in size was 7% for nuclei other than transition-metal guests' own, which passed our check, and 39% for those, which missed it: d³ and d⁵ ions were too small, and the d⁷ and d⁸ ions of Co, Ni and Cu too large."], "members": [{"member": "C_O, S = 1/2", "note": "on site 4 of O's 4 kinds (2 Hf and 2 Zr at a mean 2.19 Å in the crystal); a small coupling of Zr is rough; never the lowest charge", "HSE06": 87.0, "DD-PBE0": 85.3, "r²SCAN": 81.9, "PBEsol": 73.2}, {"member": "Mg_Hf, S = 1/2", "note": "a small coupling of Zr is rough; never the lowest charge", "HSE06": -27.2, "DD-PBE0": -26.1, "r²SCAN": -26.4, "PBEsol": -21.7}, {"member": "O_i, S = 1/2", "note": "a small coupling of Zr is rough; never the lowest charge", "HSE06": -10.8, "DD-PBE0": -10.5, "r²SCAN": -11.9, "PBEsol": -10.2}, {"member": "Si_Hf, S = 1/2", "note": "a small coupling of Zr is rough; the PAW file's error in its metal's a is large; never the lowest charge", "HSE06": 14.1, "DD-PBE0": 14.4, "r²SCAN": 12.9, "PBEsol": 14.2}, {"member": "Sr_Hf, S = 1/2", "note": "a small coupling of Zr is rough; never the lowest charge", "HSE06": -14.5, "DD-PBE0": -13.9, "r²SCAN": -14.8, "PBEsol": -12.5}, {"member": "W_Hf, S = 3/2", "note": "a small coupling of Zr is rough; the PAW file's error in its metal's a is large", "HSE06": 5.33, "DD-PBE0": 5.51, "r²SCAN": 5.2, "PBEsol": 6.72}, {"member": "v_O, S = 1/2", "note": "on site 2 of O's 4 kinds (2 Hf and 1 Zr at a mean 2.11 Å in the crystal); a small coupling of Zr is rough", "HSE06": 31.0, "DD-PBE0": 30.7, "r²SCAN": 26.9}]}, {"quantity": "the principal hyperfine coupling of ¹⁷O, for the shell and along the axis where it's largest in HSE06, in MHz", "methods_and_checks": ["These are calculated by DFT in VASP, in HSE06, a dielectric-dependent PBE0, r²SCAN and PBEsol, all at HSE06's static structure, with no spin–orbit coupling. Even in the hybrids, a small isotropic part can be off by tens of per cent or more for that reason, as each record's tests on radicals show. Each cell has one k-point. For the same spin density a coupling goes as 1/S. Against measured couplings, HSE06's median error in size was 7% for nuclei other than transition-metal guests' own, which passed our check, and 39% for those, which missed it: d³ and d⁵ ions were too small, and the d⁷ and d⁸ ions of Co, Ni and Cu too large."], "members": [{"member": "C_O, S = 1/2", "note": "on site 4 of O's 4 kinds (2 Hf and 2 Zr at a mean 2.19 Å in the crystal); a small coupling of Zr is rough; never the lowest charge", "HSE06": -61.6, "DD-PBE0": -60.8, "r²SCAN": -64.1, "PBEsol": -57.1}, {"member": "Mg_Hf, S = 1/2", "note": "a small coupling of Zr is rough; never the lowest charge", "HSE06": -276.0, "DD-PBE0": -265.0, "r²SCAN": -300.0, "PBEsol": -202.0}, {"member": "O_i, S = 1/2", "note": "a small coupling of Zr is rough; never the lowest charge", "HSE06": -238.0, "DD-PBE0": -231.0, "r²SCAN": -252.0, "PBEsol": -193.0}, {"member": "Si_Hf, S = 1/2", "note": "a small coupling of Zr is rough; the PAW file's error in its metal's a is large; never the lowest charge", "HSE06": -7.67, "DD-PBE0": -7.82, "r²SCAN": -12.2, "PBEsol": -6.6}, {"member": "Sr_Hf, S = 1/2", "note": "a small coupling of Zr is rough; never the lowest charge", "HSE06": -272.0, "DD-PBE0": -263.0, "r²SCAN": -289.0, "PBEsol": -212.0}, {"member": "W_Hf, S = 3/2", "note": "a small coupling of Zr is rough; the PAW file's error in its metal's a is large", "HSE06": -7.11, "DD-PBE0": -7.2, "r²SCAN": -7.97, "PBEsol": -7.31}, {"member": "v_O, S = 1/2", "note": "on site 2 of O's 4 kinds (2 Hf and 1 Zr at a mean 2.11 Å in the crystal); a small coupling of Zr is rough", "HSE06": -33.1, "DD-PBE0": -32.8, "r²SCAN": -35.6, "PBEsol": -30.4}], "agreement": {"margin": 1.0, "all methods": {"on_each_member's_sign": {"agree": 7, "disagree": 0}, "on_each_pair's_order": {"agree": 19, "disagree": 1, "too_close_to_tell": 1}}, "DD-PBE0 against HSE06": {"on_each_member's_sign": {"agree": 7, "disagree": 0}, "on_each_pair's_order": {"agree": 20, "disagree": 0, "too_close_to_tell": 1}, "mean_difference": 3.98, "mean_absolute_difference_as_percent_of_the_mean_size": 3.2, "mean_absolute_difference_in_changes_between_members_as_percent_of_their_mean_size": 3.8}, "r²SCAN against HSE06": {"on_each_member's_sign": {"agree": 7, "disagree": 0}, "on_each_pair's_order": {"agree": 20, "disagree": 0, "too_close_to_tell": 1}, "mean_difference": -9.34, "mean_absolute_difference_as_percent_of_the_mean_size": 7.3, "mean_absolute_difference_in_changes_between_members_as_percent_of_their_mean_size": 7.1}, "PBEsol against HSE06": {"on_each_member's_sign": {"agree": 7, "disagree": 0}, "on_each_pair's_order": {"agree": 19, "disagree": 1, "too_close_to_tell": 1}, "mean_difference": 26.7, "mean_absolute_difference_as_percent_of_the_mean_size": 20.9, "mean_absolute_difference_in_changes_between_members_as_percent_of_their_mean_size": 24.9}}}, {"quantity": "the principal hyperfine coupling of ⁹¹Zr, for the shell and along the axis where it's largest in HSE06, in MHz", "methods_and_checks": ["These are calculated by DFT in VASP, in HSE06, a dielectric-dependent PBE0, r²SCAN and PBEsol, all at HSE06's static structure, with no spin–orbit coupling. Even in the hybrids, a small isotropic part can be off by tens of per cent or more for that reason, as each record's tests on radicals show. Each cell has one k-point. For the same spin density a coupling goes as 1/S. Against measured couplings, HSE06's median error in size was 7% for nuclei other than transition-metal guests' own, which passed our check, and 39% for those, which missed it: d³ and d⁵ ions were too small, and the d⁷ and d⁸ ions of Co, Ni and Cu too large."], "members": [{"member": "C_O, S = 1/2", "note": "on site 4 of O's 4 kinds (2 Hf and 2 Zr at a mean 2.19 Å in the crystal); a small coupling of Zr is rough; never the lowest charge", "HSE06": -42.7, "DD-PBE0": -41.8, "r²SCAN": -40.5, "PBEsol": -39.0}, {"member": "Mg_Hf, S = 1/2", "note": "a small coupling of Zr is rough; never the lowest charge", "HSE06": 10.1, "DD-PBE0": 9.38, "r²SCAN": 9.39, "PBEsol": 7.97}, {"member": "O_i, S = 1/2", "note": "a small coupling of Zr is rough; never the lowest charge", "HSE06": 12.9, "DD-PBE0": 12.0, "r²SCAN": 11.6, "PBEsol": 10.9}, {"member": "Si_Hf, S = 1/2", "note": "a small coupling of Zr is rough; the PAW file's error in its metal's a is large; never the lowest charge", "HSE06": 147.0, "DD-PBE0": 150.0, "r²SCAN": 134.0, "PBEsol": 97.7}, {"member": "Sr_Hf, S = 1/2", "note": "a small coupling of Zr is rough; never the lowest charge", "HSE06": 11.6, "DD-PBE0": 10.6, "r²SCAN": 9.97, "PBEsol": 8.17}, {"member": "W_Hf, S = 3/2", "note": "a small coupling of Zr is rough; the PAW file's error in its metal's a is large", "HSE06": -6.72, "DD-PBE0": -6.71, "r²SCAN": -5.63, "PBEsol": -7.69}, {"member": "v_O, S = 1/2", "note": "on site 2 of O's 4 kinds (2 Hf and 1 Zr at a mean 2.11 Å in the crystal); a small coupling of Zr is rough", "HSE06": 19.9, "DD-PBE0": 22.4, "PBEsol": 17.7}]}]}